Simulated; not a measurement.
{"formula": "Ta9NbO25", "space_group": "I-4", "property": "surface energy and band edges", "of": {"face": "(1 0 1)", "terminations": ["O, with O at 0.25 Å, O at 0.44 Å and O at 0.65 Å beneath it as cut", "O, with O at 0.10 Å and Ta at 0.27 Å beneath it as cut"]}, "method": {"name": "r²SCAN on a slab", "program": "dft"}, "notes": ["The cut parts a slightly buckled plane of atoms, and a face that ends in the whole plane can have very different values.", "The cut breaks 7.8 Ta–O (1.91 to 2.01 Å) bonds per nm², for the two new faces together.", "The slab's two sides differ, so its energy and stress are their means, and any pair of numbers is in the order of the terminations.", "The slab is bare and stoichiometric. A learned potential (PET-OMat) chose its cut.", "The values leave out spin–orbit coupling.", "The remaining notes are on the crystal's structure and ground state.", "In a wide-gap oxide of Ti, V, Nb, Ta, Mo or W, the gap in r²SCAN is typically 0 to 15% below the measured edge of absorption, by our tests."], "caution": "Some of these results are doubtful; see the notes after them.", "values": {"mean_surface_energy_J_per_m2": null, "ionisation_energy_eV": null, "electron_affinity_eV": null}, "structure": {"cell": {"a": 15.835, "c": 3.821}, "sites": [["Ta", "2a", 0, 0, 0], ["Ta", "8g", 0.1008, 0.22, 0.0051], ["Ta", "8g", 0.1207, 0.6795, 0.9912], ["Nb", "2c", 0, 0.5, 0.25], ["O", "2b", 0, 0, 0.5], ["O", "8g", 0.0129, 0.7217, 0.9999], ["O", "8g", 0.0507, 0.1157, 0.0031], ["O", "8g", 0.0598, 0.4221, 0.5085], ["O", "8g", 0.1124, 0.2517, 0.5048], ["O", "8g", 0.1497, 0.6606, 0.4936], ["O", "8g", 0.177, 0.7859, 0.9957]], "relaxed_in": "r²SCAN", "starting_structure": "a guess, made by putting other elements into another crystal's structure, and relaxing or resizing it with learned potentials", "slab": {"atoms": 175, "thickness_A": 18.6, "surface_cell": {"a": 11.36, "b": 11.36, "gamma": 88.4}}}, "ground_state": {"method": "r²SCAN", "program": "dft", "energy_above_hull_meV_per_atom": 0, "magnetic_order": "none"}, "notes_on_the_results": {"notes": ["As cut, the slab has an electric field inside, from a polar cut or from charge that passes between its sides, and it wasn't relaxed. Another termination of this face needn't have one. Such a field tilts a slab's levels, and makes its energy depend on its thickness. So its figures are unreliable, and none is given as a value."], "on_the_method": {"known_error": "None applies, since it gives no value."}}, "run_times": {"this_property": ["The learned potential PET-OMat, first guess at the structure, which DFT may not use (35 atoms): 17 s on 4 vCPUs (Intel Xeon).", "The learned potential PET-OMat, screening and relaxations of candidate slabs, 8 runs: from 8 s (at most 128 atoms) to 8.7 min (at most 128 atoms, 7 faces) on 16 vCPUs, summing to 32 min.", "r²SCAN single point, 19 runs: from 14 s (70 atoms, 4 k-points, cell with vacuum) to 13 min (175 atoms, 25 k-points, cell with vacuum) on 16 vCPUs, summing to 61 min.", "r²SCAN single point, 5 runs (35 atoms): from 43 s (28 k-points) to 70 s (48 k-points) on 4 vCPUs (AMD EPYC), summing to 4.3 min.", "r²SCAN single point, 3 runs (210 atoms, 25 k-points, cell with vacuum): 9.8 to 12 min each on 32 vCPUs (AMD EPYC), summing to 33 min.", "r²SCAN relaxation in a fixed cell, 4 runs (cell with vacuum): from 55 s (70 atoms, 10 k-points, 8 steps) to 6.8 min (210 atoms, 4 k-points, 10 steps) on 16 vCPUs (AMD EPYC), summing to 15 min.", "r²SCAN single point with band energies, 2 runs (cell with vacuum): 2.0 min (105 atoms, 12 k-points, bands at 21 k-points) and 9.1 min (210 atoms, 9 k-points, bands at 14 k-points) on 16 vCPUs (AMD EPYC).", "r²SCAN single point with band energies (35 atoms, 24 k-points, bands at 1 k-point): 15 s on 4 vCPUs (AMD EPYC).", "HSE06 single point with band energies (35 atoms, 24 k-points, bands at 2 k-points): 1.8 min on 16 vCPUs (AMD EPYC).", "HSE06 single point, 2 runs (4 k-points, cell with vacuum): 1.9 min (70 atoms) and 12 min (140 atoms) on 16 vCPUs (AMD EPYC).", "Together these used 54 vCPU-hours.", "These runs were for 7 cuts of its faces together."]}}